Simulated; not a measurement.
{"film": "amorphous In–Ga–Zn oxide (In:Ga:Zn = 5:1:3)", "defect": "an oxygen vacancy", "series": "Oxygen vacancies in amorphous In–Ga–Zn oxide (In:Ga:Zn = 5:1:3), from site to site", "method": "Plane-wave PAW DFT in our DFT code, at the one k-point (¼, ¼, ¼) and at the film's own fixed lattice. r²SCAN found the structures, with the middle of a smooth cutoff at 330 eV in the searches and then at 540 eV. HSE06, DD-PBE0 and HISS are single points at those structures, at 510 eV. DD-PBE0 has 1/ε∞ = 0.255 of exact exchange, by the film's calculated ε∞, and HISS is a double range-separated hybrid. An even number of electrons was relaxed without spin, and then tested for a lower magnetic state in r²SCAN, but in the hybrids only at saddles with a narrow gap. \"HSE06, relaxed\" is no single point, but has each structure converged again in HSE06. At each charge DFT relaxed starting structures about the site, and for a full shell that stayed there a learned potential proposed more. The lowest form at the site was taken, which needn't be the lowest in the cell. Where hops were searched, it then settled, step by step, into any lower minimum that it reaches with its electrons kept, either over less than 0.2 eV or, if that minimum is no hop away, by a way no higher than its lowest hop. Values are for the settled form unless they say otherwise. A vacancy lies at that O site of the perfect film which is left over when all O are matched to those by the least movement, so it can move while trapped electrons stay on some of the same metals. An ionised one often settles at another site, and its main level then includes that move. Annealing, which wasn't done, would let an ionised one find lower sites and the glass close up further about it, and so raise its levels. A hop moves an O or H by over 1.5 Å to another site, or changes what an H is bonded to. It keeps any trapped electrons at every minimum and saddle on its way, and in r²SCAN has a barrier back of at least 0.15 eV. Its barrier is r²SCAN's highest saddle over the start, with no zero-point energy or correction for images. Where it has several, those within 0.1 eV of that one were tested too, and some lower ones, as where its prefactor is large. Its rate adds the waiting time over any of them that lengthens the wait by a quarter or more in some method. An untested one may still be the slowest. A rate is along that one way, and counts no time in any minimum but the start. A hop's end may fall further. A single hop may be undone, so these aren't the activation energies of diffusion. Climbing-image nudged elastic bands (NEBs) ran towards the likeliest neighbouring minima. A saddle was sought at each hump, and any that converged was relaxed down both sides, until saddles, or NEBs with no hump, joined the two ends, or a few rounds had run. The lowest hops found are given, with each sort of end in turn. Rates are from harmonic transition-state theory with quantum modes and no thermal expansion, times Skodje and Truhlar's tunnelling factor for a parabolic barrier. A prefactor is one saddle's rate divided by exp(−barrier/kT), so it includes the zero-point energy, which the barrier leaves out. Every method's rate has r²SCAN's prefactor, in which any other mode within 15 cm⁻¹ of zero counts as 15. The modes are the whole cell's, at the lower cutoff. Structures and charges are r²SCAN's. In, Ga and Zn count as bonded to O within 2.65, 2.35 and 2.5 Å, and to H within 2.45, 2.2 and 2.25. A bond to O is broken or made if it passes that by 0.15 Å on both sides. Coordinates are in Å from the O, the vacant site, the H or the middle of two H.", "film's_making": "The film is modelled by 6 cubic, periodic and stoichiometric cells of 168 atoms, with no surface and no hydrogen of their own. A learned potential cooled each from a melt, at 10 K/ps from 1,900 to 700 K, at no pressure. 2 more of this film's cells were dropped for beginning to crystallise. r²SCAN relaxed the cells to zero pressure, though a cube keeps a shear stress of about 1 GPa, and aged them: it put a vacancy (neutral, and +2) or a proton at each O, or a hydride beside each metal atom, relaxed, undid that and relaxed again, and kept any form that was over 0.04 eV lower with no O–O or metal–metal bond. A wider search can still find lower ones. A sputtered or ALD film isn't made so, and its structure may differ.", "known_errors": "At 34 sites r²SCAN's search was repeated with twice the effort and another seed. Of their 50 lowest barriers, 37 stayed within 0.05 eV. The rest moved by a median of 24%, and three several-fold, mostly as the defect began in another form. At the full cutoff and with opposite finite differences, 12 hops' r²SCAN prefactors moved by 0.08 of a decade (root mean square; 20%), but the harmonic approximation itself wasn't tested. Converged again in cells eight times as large, in r²SCAN at the lower cutoff, 61 barriers moved by 0.10 eV (root mean square; 12% of their mean), and most where the defect rearranges the film widely. Nine more had saddles whose filled level lay over r²SCAN's conduction edge or within 0.3 eV of it, and at least four of those ionised. Even with their electrons kept at the defect, the nine fell by 25% on average (17% in HSE06 at those structures), and two by over 75%. At the same structures, 31 r²SCAN barriers differed in VASP by 0.05 eV (root mean square; 6%). Against the RPA at the same structures, 36 barriers of defects with H were on average 12% lower in r²SCAN, and 7 to 8% in HSE06 and DD-PBE0, while HISS's scattered by 12%. For 24 of bare vacancies, the root mean square difference was 5% in HSE06 and DD-PBE0, 10% in r²SCAN and 14% in HISS. ", "lab_check": "We found no measured barrier or rate that is known to be this defect's, so these values are unchecked. Models of films' anneals and transistors' drift that were built on like calculations have missed their tests against measurements.", "cell": {"atoms": "In40 Ga8 Zn24 O96", "side_Å": 12.97, "film's_density_g/cm³": 6.31}, "site": "cell 5, site 89 (In2Zn2), an O that was chosen at random, apart from its cell's others", "charges": [{"charge": "+2", "start": {"vacant_O_site_in_the_perfect_film,_which_isn't_the_chosen_one": {"its_metals_(and_how_many_O_each_has)": "Zn at 2.00 Å (4 O), In at 2.18 Å (6 O), In at 2.22 Å (6 O), In at 2.25 Å (5 O)", "Bader_charge_e": -1.3, "electron's_potential_energy_over_the_mean_at_O_eV": 0.47}}, "search": "18 relaxations at neighbouring places, 71 NEBs and 74 saddles, after pooling with another search in this cell", "hops": [{"hop": "the vacancy moves", "saddles_on_the_way": 3, "film's_change": {"furthest_move": "O by 2.28 Å", "move_over_0.5_Å": "9 O, 1 Ga and 1 Zn", "bonds_broken": "5 In–O, 2 Ga–O and 3 Zn–O", "bonds_made": "6 In–O, 1 Ga–O and 1 Zn–O"}, "saddle": {"its_unstable_mode_moves_most": "O", "moving_O's_metals": "Zn at 1.91 Å (4 O), In at 2.03 Å (6 O), In at 2.14 Å (5 O)", "atoms_within_3.5_Å_of_the_moving_O_xyz": "O 0.00 0.00 0.00; Zn -0.34 0.72 -1.73; In -1.01 -1.65 0.60; In 0.26 1.75 1.21; O 0.88 2.14 -0.92; O 0.75 -1.33 2.16; In 2.67 0.96 -0.52; O 2.24 1.13 1.58; O -2.47 0.22 1.73; O -2.32 0.32 -1.95; O -1.51 -2.37 -1.42; In 2.21 -2.10 0.90; O 0.67 -3.13 -0.02; In -3.34 0.67 -0.10; O 0.09 -0.07 -3.44", "imaginary_wavenumber_cm⁻¹": 97}, "end": {"metals_about_the_emptied_site": "In4"}, "end_over_the_start_eV": {"r²SCAN": 0.07, "HSE06": 0.01, "DD-PBE0": 0.0, "HISS": -0.15, "HSE06, relaxed": -0.01}, "barrier_eV": {"r²SCAN": 0.76, "HSE06": 0.69, "DD-PBE0": 0.68, "HISS": 0.57, "HSE06, relaxed": 0.67}, "barrier's_range_across_methods": {"eV": 0.18, "percent_of_their_mean": 28}, "zero-point_change_eV": 0.01, "rates": {"100 °C": {"prefactor_THz": 9.2, "log10_of_the_rate_per_second": {"r²SCAN": 2.7, "HSE06": 3.7, "DD-PBE0": 3.8, "HISS": 5.2, "HSE06, relaxed": 4.0}, "range_in_decades": 2.5}, "250 °C": {"prefactor_THz": 11.0, "log10_of_the_rate_per_second": {"r²SCAN": 5.7, "HSE06": 6.4, "DD-PBE0": 6.5, "HISS": 7.5, "HSE06, relaxed": 6.6}, "range_in_decades": 1.8}, "400 °C": {"prefactor_THz": 12.0, "log10_of_the_rate_per_second": {"r²SCAN": 7.4, "HSE06": 7.9, "DD-PBE0": 8.0, "HISS": 8.8, "HSE06, relaxed": 8.1}, "range_in_decades": 1.4}}}, {"hop": "the vacancy moves", "saddles_on_the_way": 2, "film's_change": {"furthest_move": "O by 2.30 Å", "move_over_0.5_Å": "7 O, 1 Ga and 1 In", "bonds_broken": "6 In–O, 1 Ga–O and 4 Zn–O", "bonds_made": "3 In–O, 1 Ga–O and 2 Zn–O"}, "saddle": {"its_unstable_mode_moves_most": "O", "moving_O's_metals": "In at 2.08 Å (4 O), In at 2.12 Å (5 O), In at 2.39 Å (6 O)", "atoms_within_3.5_Å_of_the_moving_O_xyz": "O 0.00 0.00 0.00; In 1.46 -1.47 -0.18; In -1.92 -0.80 -0.39; In -0.49 2.29 0.45; O 1.61 1.87 0.78; O -2.37 1.31 0.17; O -0.01 -2.58 -1.01; In 1.96 1.50 -1.34; O 0.05 2.46 -1.68; In 1.30 0.81 2.61; O 3.06 -0.24 -0.87; O -0.61 1.94 2.56; Zn -1.20 1.52 -2.77; O -2.68 -1.64 1.34", "imaginary_wavenumber_cm⁻¹": 65}, "end": {"metals_about_the_emptied_site": "In4"}, "end_over_the_start_eV": {"r²SCAN": 0.58, "HSE06": 0.57, "DD-PBE0": 0.57, "HISS": 0.53, "HSE06, relaxed": 0.54}, "barrier_eV": {"r²SCAN": 0.79, "HSE06": 0.82, "DD-PBE0": 0.82, "HISS": 0.79, "HSE06, relaxed": 0.8}, "barrier's_range_across_methods": {"eV": 0.03, "percent_of_their_mean": 4}, "zero-point_change_eV": 0.0, "rates": {"100 °C": {"prefactor_THz": 32.0, "log10_of_the_rate_per_second": {"r²SCAN": 2.8, "HSE06": 2.4, "DD-PBE0": 2.5, "HISS": 2.8, "HSE06, relaxed": 2.7}, "range_in_decades": 0.4}, "250 °C": {"prefactor_THz": 35.0, "log10_of_the_rate_per_second": {"r²SCAN": 5.9, "HSE06": 5.6, "DD-PBE0": 5.7, "HISS": 5.9, "HSE06, relaxed": 5.8}, "range_in_decades": 0.3}, "400 °C": {"prefactor_THz": 36.0, "log10_of_the_rate_per_second": {"r²SCAN": 7.6, "HSE06": 7.4, "DD-PBE0": 7.4, "HISS": 7.6, "HSE06, relaxed": 7.5}, "range_in_decades": 0.2}}}, {"hop": "the vacancy moves", "saddles_on_the_way": 3, "at_the_highest": "a rearrangement on the way", "film's_change": {"furthest_move": "O by 1.75 Å", "move_over_0.5_Å": "9 O, 1 Ga, 1 Zn and 3 In", "bonds_broken": "5 In–O, 2 Ga–O and 6 Zn–O", "bonds_made": "4 In–O, 2 Ga–O and 4 Zn–O"}, "saddle": {"its_unstable_mode_moves_most": "O", "moving_O's_metals": "Zn at 1.91 Å (4 O), In at 2.08 Å (5 O), Ga at 2.32 Å (5 O), Zn at 2.47 Å (6 O)", "atoms_within_3.5_Å_of_the_moving_O_xyz": "O 0.00 0.00 0.00; Zn 0.65 -0.61 1.69; In 0.53 1.33 -1.50; Ga -1.72 1.21 0.97; Ga 1.40 -1.85 -0.75; Zn -1.67 -1.07 -1.48; O -2.54 -0.28 0.18; O 0.16 -1.66 -2.17; O 2.05 -1.87 1.06; O 1.67 2.51 0.04; O -0.64 2.56 1.55; O -1.45 0.53 -2.66; O 1.67 0.78 2.61; O 2.62 -0.91 -1.74; Zn 2.86 1.47 1.20; O -0.80 2.97 -1.56", "imaginary_wavenumber_cm⁻¹": 174}, "end": {"metals_about_the_emptied_site": "InGaZn2"}, "end_over_the_start_eV": {"r²SCAN": 0.74, "HSE06": 0.89, "DD-PBE0": 0.88, "HISS": 0.96, "HSE06, relaxed": 0.84}, "barrier_eV": {"r²SCAN": 1.1, "HSE06": 1.22, "DD-PBE0": 1.22, "HISS": 1.32, "HSE06, relaxed": 1.07}, "barrier's_range_across_methods": {"eV": 0.25, "percent_of_their_mean": 21}, "zero-point_change_eV": -0.05, "rates": {"100 °C": {"prefactor_THz": 640.0, "log10_of_the_rate_per_second": {"r²SCAN": -0.1, "HSE06": -1.7, "DD-PBE0": -1.7, "HISS": -3.0, "HSE06, relaxed": 0.4}, "range_in_decades": 3.4}, "250 °C": {"prefactor_THz": 570.0, "log10_of_the_rate_per_second": {"r²SCAN": 4.1, "HSE06": 3.0, "DD-PBE0": 3.0, "HISS": 2.1, "HSE06, relaxed": 4.5}, "range_in_decades": 2.4}, "400 °C": {"prefactor_THz": 540.0, "log10_of_the_rate_per_second": {"r²SCAN": 6.5, "HSE06": 5.6, "DD-PBE0": 5.6, "HISS": 4.9, "HSE06, relaxed": 6.8}, "range_in_decades": 1.9}}}]}, {"charge": "0", "start": {"vacant_O_site_in_the_perfect_film": {"its_metals_(and_how_many_O_each_has)": "Zn at 1.91 Å (4 O), Zn at 1.98 Å (4 O), In at 2.16 Å (5 O), In at 2.23 Å (6 O)", "Bader_charge_e": -1.29, "electron's_potential_energy_over_the_mean_at_O_eV": -0.59}, "trapped_electrons": {"of_the_highest_filled_level": "Zn with 3 O has 17% (and gains 0.55 e), Zn with 3 O has 11% (and gains 0.35 e), In with 4 O has 7% (and gains 0.28 e)", "closest_of_those_metals": "Zn–Zn at 2.66 Å, against 3.30 in the perfect film"}}, "search": "13 relaxations at neighbouring places, 15 NEBs and 17 saddles", "ionising": "It can give electrons to the conduction band. In r²SCAN the lowest such way found has its top 0.31 eV over the start. That is only an upper bound, and has no rate, since the band lies well over its true edge at this k-point. That way is lower than any hop that was found at this charge, so in r²SCAN it would probably ionise first.", "hops": [{"hop": "the vacancy moves", "saddles_on_the_way": 1, "film's_change": {"furthest_move": "O by 2.94 Å", "move_over_0.5_Å": "1 O", "bonds_broken": "2 In–O", "bonds_made": "2 Zn–O"}, "saddle": {"its_unstable_mode_moves_most": "O", "moving_O's_metals": "In at 2.03 Å (5 O), In at 2.08 Å (5 O)", "atoms_within_3.5_Å_of_the_moving_O_xyz": "O 0.00 0.00 0.00; In -1.71 -0.71 0.83; In 0.72 -1.58 -1.15; Zn -1.18 0.99 -1.99; Ga 1.73 1.55 -0.99; O 1.78 1.64 0.85; O 2.24 -0.10 -1.68; O -1.21 -2.46 -0.76; In 1.89 0.16 2.28; O 0.37 2.29 -2.02; O -1.35 -0.98 2.89; Zn -2.14 -1.43 -2.20; O -3.17 0.95 0.95; In 0.44 3.01 1.70", "imaginary_wavenumber_cm⁻¹": 199}, "end": {"trapped_electrons": {"of_the_highest_filled_level": "In with 4 O has 10% (and gains 0.36 e), In with 5 O has 9% (and gains 0.36 e), In with 5 O has 7% (and gains 0.24 e)", "closest_of_those_metals": "In–In at 3.06 Å, against 3.13 in the perfect film"}, "metals_about_the_emptied_site": "In4"}, "end_over_the_start_eV": {"r²SCAN": 0.01, "HSE06": 0.04, "DD-PBE0": 0.07, "HISS": 0.21}, "barrier_eV": {"r²SCAN": 1.71, "HSE06": 1.79, "DD-PBE0": 1.84, "HISS": 2.03}, "barrier's_range_across_methods": {"eV": 0.31, "percent_of_their_mean": 17}, "zero-point_change_eV": -0.01, "rates": {"100 °C": {"prefactor_THz": 8.7, "log10_of_the_rate_per_second": {"HSE06": -11.3, "DD-PBE0": -11.9, "HISS": -14.4}, "range_in_decades": 3.1}, "250 °C": {"prefactor_THz": 8.6, "log10_of_the_rate_per_second": {"HSE06": -4.4, "DD-PBE0": -4.8, "HISS": -6.6}, "range_in_decades": 2.2}, "400 °C": {"prefactor_THz": 8.6, "log10_of_the_rate_per_second": {"HSE06": -0.5, "DD-PBE0": -0.8, "HISS": -2.2}, "range_in_decades": 1.7}}, "notes": ["At the saddle, in r²SCAN, the highest filled level lies over the conduction edge or within 0.3 eV of it, so in a larger cell the band may take its electrons.", "At the end, in r²SCAN, the highest filled level lies over the conduction edge or within 0.3 eV of it, so in a larger cell the band may take its electrons."]}], "notes": ["At the start, relaxing in HSE06 led to another structure, with a move of 0.5 Å, so that has no value."]}], "note_on_the_runs": "A run of rough relaxations has up to four, with the time of all and the steps of the longest.", "run_times": ["rough r²SCAN relaxations of a search, in our DFT code, 10 runs (167 atoms): 50 to 553 s each on 8 vCPUs (AMD EPYC, Intel Xeon).", "rough r²SCAN bands, with their saddles and descents, in our DFT code, 86 runs (167 atoms): 109 to 2,647 s each on 8 vCPUs (AMD EPYC, AMD EPYC 9755, Intel Xeon).", "a rough r²SCAN saddle and its descents, in our DFT code, 4 runs (167 atoms): 326 to 559 s each on 4 vCPUs (AMD EPYC 9755, Intel Xeon).", "r²SCAN saddle search and single point, in our DFT code, 5 runs (167 atoms): 245 to 535 s each on 8 vCPUs (AMD EPYC, Intel Xeon).", "single points in HSE06, DD-PBE0, HISS, with the search for lower states, in our DFT code, 8 runs (167 atoms): 38 to 111 s each on one H100.", "HSE06 saddle search and single point, in our DFT code, 4 runs (167 atoms): 38 to 73 s each on one H100.", "r²SCAN relaxation and single point, in our DFT code, 4 runs (167 atoms): 287 to 418 s each on 8 vCPUs (AMD EPYC, AMD EPYC 9755, Intel Xeon).", "HSE06 relaxation and single point, in our DFT code, 4 runs (167 atoms): 25 to 30 s each on one H100.", "the whole cell's rough r²SCAN force constants, by finite differences, in our DFT code, 5 runs (167 atoms): 180 to 197 s each on one H100.", "the whole cell's rough r²SCAN force constants, by finite differences, in our DFT code (167 atoms): 161 s on one H200."]}